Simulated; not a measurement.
{"material": "C2/c BiO₂(100) on P-4m2 InGaP₂(112) [zincblende (110)]", "family": "junctions of semiconductors and insulators", "design": {"substrate": "InGaP2", "film": "BiO2", "fit": 1}, "method": "One abrupt interface between two stoichiometric slabs in vacuum, at 0 K, with the film strained to the substrate. Indices are on the axes of each space group's standard setting. Each crystal was relaxed beforehand in r²SCAN+rVV10 in VASP. The learned potential PET-MAD ranked its faces and endings, and with D3 chose the arrangement, and but for magnetic metals and some other magnets set the film's thinning and inner displacements and each slab's far face, which DFT holds as they are. r²SCAN+rVV10 in our DFT code (PAW, 480 eV, dipole correction) relaxed up to 6 Å on each side of the interface, and the same atoms of each slab alone, for up to three pairs of endings. The values are those of the pair with the highest work of separation less the cost of its two cuts, which is the potential's less what the bare slabs gain in DFT. Band edges are those of the unstrained bulk crystals in HSE06, plus any spin–orbit shift from r²SCAN in VASP, lined up by the atoms' potentials in each slab's middle, and followed to the interface along any field there.", "check_against_measurements": {"summary": "The valence offsets were compared with published measurements on 103 pairs, whatever face was measured, and the conduction offsets on 40, many of them derived from measured gaps. They were 0.91 and 0.93 eV off (root mean square). Half of the valence offsets were within 0.38 eV, but 19 missed by over 1 eV, and the worst by 3.9 eV. Sorted afterwards, those with a face that is said to be made neutral by a partly filled plane, or with a warning of a field, did no better than predicting no change, and those with a gap of over 6 eV were about 1.2 eV off. The work and the dipole are unchecked. About a fifth of the library was added after this comparison: most of its magnets, ordered alloys and semimetals, every crystal of over 24 atoms, and those with Pr, Nd or a noble gas.", "properties": {"valence offset": {"bar": "missed, with a mean error in a change of 0.92 eV, against a bar of 0.35 and 1.76 for predicting no change", "least_change_taken_as_resolved": "0.95 eV"}, "conduction offset": {"bar": "missed, with a mean error in a change of 0.70 eV, against a bar of 0.35 and 1.42 for predicting no change", "least_change_taken_as_resolved": "0.95 eV"}}}, "known_limit": "Our DFT code often warns that a k-mesh, which is shifted off Γ, lacks the crystal's symmetry. For 107 bulk crystals with that warning, the HSE06 gaps were within 0.1 eV of VASP's. Its effect on the slabs is untested.", "warnings": ["InGaP₂ is a small ordered cell, which stands for a crystal whose mixed atoms are usually disordered. Its gap and band edges may differ from a random one's by a few tenths of an eV.", "Nothing tests how far the two crystals would react in time, or whether this interface could be grown. Other faces, endings or oxygen contents can give very different values."], "caution": "Some of these results are doubtful; see the notes after them.", "substrate": {"formula": "InGaP2", "space_group": "P-4m2", "lattice_lengths_A": [3.985, 3.985, 5.709], "face": "(112)", "cells_in_the_ending": 1, "outer_planes_before_relaxing": "InGaP₂, InGaP₂ at 2.1 Å", "on_the_relaxed_bare_face": "each element's outermost atom lies at a depth of 0.0 Å for P, 0.7 Å for In and 0.8 Å for Ga", "hse06_gap_eV": 1.78, "r2scan_rvv10_gap_without_spin_orbit_coupling_eV": 1.39, "spin_orbit_coupling_included": true, "bare_ionisation_energy_eV": 5.57, "bare_electron_affinity_eV": 3.79}, "film": {"formula": "BiO2", "space_group": "C2/c", "lattice_lengths_A": [12.357, 5.165, 5.562], "face": "(100)", "cells_in_the_ending": 1, "outer_planes_before_relaxing": "Bi, O₂ at 1.1 Å, O₂ at 2.1 Å, Bi₂ at 2.9 Å (the cut goes through a plane of Bi₂, and leaves it partly filled, with Bi)", "on_the_relaxed_bare_face": "each element's outermost atom lies at a depth of 0.0 Å for Bi and 0.4 Å for O", "note": "The lattice lengths are the unstrained crystal's, and the bare levels the strained film's.", "hse06_gap_eV": 2.31, "r2scan_rvv10_gap_without_spin_orbit_coupling_eV": 1.63, "spin_orbit_coupling_included": true, "bare_ionisation_energy_eV": 6.41, "bare_electron_affinity_eV": 4.1}, "fit": "3 cells of BiO₂(100) on 2 of InGaP₂(112), with [001] along [1-10], in 90.4 Å² and 232 atoms; the film is strained by +3.5% and +1.3% in the plane and −1.5% along its normal", "values": {"valence_offset_eV": -1.56, "conduction_offset_eV": -1.03, "work_of_separation_J_per_m2": 1.14, "shortest_distance_across_A": 1.57, "interface_dipole_eV": -0.71, "alignment": "staggered (type II), with the lower conduction edge in BiO₂ and the higher valence edge in InGaP₂"}, "standard_errors": {}, "definitions": {"valence_offset_eV": "The film's valence edge less the substrate's.", "conduction_offset_eV": "The film's conduction edge less the substrate's.", "work_of_separation_J_per_m2": "The energy to part the interface into two relaxed slabs, with the film still strained.", "shortest_distance_across_A": "The shortest distance between an atom of the substrate and one of the film.", "interface_dipole_eV": "How far joining raises the film's levels against the substrate's, from where a common vacuum level puts them."}, "search": ["the learned potential PET-MAD, with D3's dispersion, relaxed 32 placings, and has a work of separation of 1.18 J/m² for this one", "InGaP₂ ends, before relaxing and in one cell of its face, in InGaP₂, InGaP₂ at 2.1 Å", "BiO₂ ends, before relaxing and in one cell of its face, in Bi, O₂ at 1.1 Å, O₂ at 2.1 Å, Bi₂ at 2.9 Å (the cut goes through a plane of Bi₂, and leaves it partly filled, with Bi)", "InGaP₂'s indices are on its ordered cell's axes, and its (112) is the (110) face of its parent zincblende"], "other_endings": [], "bonding": "shortest distance across 1.57 Å (O–P, the film's atom first); contacts within 1.17 times their covalent radii and 0.7 Å of both atoms' shortest: O–P 1.1 per nm² at 1.57 Å, O–Ga 1.1 per nm² at 1.84 Å, O–In 4.4 per nm² at 2.13–2.27 Å", "structure": {"cell_A": [[5.635, 0.0, 0.0], [0.0, 16.044, 0.0], [0.0, 0.0, 57.6]], "symbols": "P In Ga P P In Ga P P In Ga P P In Ga P P In Ga P P In Ga P P In Ga P P In Ga P P In Ga P P In Ga P P In Ga P P In Ga P P In Ga P P In Ga P P In Ga P P In Ga P P In Ga P P In Ga P P In Ga P P In Ga P P In Ga P P In Ga P Bi O O O O Bi Bi O O O O Bi Bi O O O O Bi Bi O O O O Bi Bi O O O O Bi Bi O O O O Bi Bi O O O O Bi Bi O O O O Bi Bi O O O O Bi Bi O O O O Bi Bi O O O O Bi Bi O O O O Bi Bi O O O O Bi Bi O O O O Bi Bi O O O O Bi Bi O O O O Bi Bi O O O O Bi Bi O O O O Bi Bi O O O O Bi Bi O O O O Bi Bi O O O O Bi Bi O O O O Bi Bi O O O O Bi Bi O O O O Bi", "substrate_atoms": 88, "positions_from_the_learned_potential_A": [[4.18, 1.66, 6.62], [5.26, 3.82, 7.28], [5.23, 7.75, 7.35], [3.95, 5.89, 6.78], [1.4, 7.71, 8.84], [2.82, 1.78, 8.8], [2.81, 5.79, 8.87], [1.41, 3.87, 9.02], [4.22, 5.73, 10.82], [5.62, 7.84, 10.95], [5.62, 3.8, 10.94], [4.18, 1.89, 10.97], [1.41, 3.74, 12.84], [2.82, 5.83, 12.92], [2.82, 1.82, 12.92], [1.41, 7.92, 13.01], [4.23, 1.76, 14.84], [-0.0, 3.85, 14.93], [-0.0, 7.86, 14.93], [4.23, 5.95, 15.01], [1.41, 7.8, 16.85], [2.82, 1.87, 16.93], [2.82, 5.89, 16.93], [1.41, 3.97, 17.02], [4.23, 5.83, 18.85], [-0.0, 7.92, 18.94], [-0.0, 3.91, 18.94], [4.23, 1.99, 19.02], [1.41, 3.85, 20.86], [2.82, 5.94, 20.94], [2.82, 1.93, 20.94], [1.41, 0.01, 21.03], [4.28, 1.89, 22.81], [0.11, 3.97, 22.98], [5.59, 8.01, 22.93], [4.31, 6.05, 22.9], [1.11, 7.61, 25.04], [3.02, 1.96, 24.98], [3.05, 6.16, 24.85], [1.78, 4.13, 24.95], [5.05, 6.64, 26.36], [5.51, 0.21, 26.72], [5.6, 4.34, 26.33], [4.43, 2.46, 27.06], [4.18, 9.68, 6.62], [5.26, 11.84, 7.28], [5.23, 15.77, 7.35], [3.95, 13.91, 6.78], [1.4, 15.73, 8.84], [2.82, 9.8, 8.8], [2.81, 13.81, 8.87], [1.41, 11.9, 9.02], [4.22, 13.75, 10.82], [5.62, 15.86, 10.95], [5.62, 11.82, 10.94], [4.18, 9.91, 10.97], [1.41, 11.76, 12.84], [2.82, 13.86, 12.92], [2.82, 9.84, 12.92], [1.41, 15.95, 13.01], [4.23, 9.78, 14.84], [-0.0, 11.88, 14.93], [-0.0, 15.89, 14.93], [4.23, 13.97, 15.01], [1.41, 15.83, 16.85], [2.82, 9.9, 16.93], [2.82, 13.91, 16.93], [1.41, 11.99, 17.02], [4.23, 13.85, 18.85], [5.64, 15.94, 18.94], [-0.0, 11.93, 18.94], [4.23, 10.01, 19.02], [1.41, 11.87, 20.86], [2.82, 13.96, 20.94], [2.82, 9.95, 20.94], [1.41, 8.03, 21.03], [4.04, 9.84, 23.01], [5.61, 11.87, 23.02], [5.62, 16.01, 22.9], [4.27, 14.06, 23.01], [1.44, 16.01, 24.78], [2.55, 9.89, 25.34], [2.77, 14.07, 24.86], [1.37, 12.18, 25.14], [3.95, 14.23, 26.9], [5.01, 9.39, 29.04], [5.29, 12.25, 26.89], [4.7, 10.0, 26.64], [2.71, 4.25, 50.98], [4.6, 3.31, 50.55], [1.91, 7.71, 50.46], [1.24, 5.0, 49.42], [3.8, 5.58, 49.51], [5.11, 3.99, 48.7], [2.26, 6.8, 48.66], [3.46, 2.99, 47.77], [0.57, 7.73, 47.81], [5.56, 4.95, 46.93], [2.74, 5.87, 46.87], [4.64, 6.62, 45.82], [1.85, 4.18, 45.8], [0.92, 5.84, 44.73], [3.73, 4.96, 44.72], [3.09, 7.77, 43.78], [0.27, 3.03, 43.78], [1.42, 6.74, 42.92], [4.24, 4.06, 42.92], [5.38, 5.7, 42.06], [2.56, 5.08, 42.07], [1.92, 7.63, 41.12], [4.74, 3.18, 41.12], [1.0, 3.95, 40.04], [3.84, 6.85, 40.03], [2.91, 3.17, 38.95], [0.08, 7.63, 38.95], [5.08, 5.09, 38.01], [2.26, 5.71, 38.0], [3.41, 4.06, 37.15], [0.59, 6.74, 37.15], [1.74, 3.03, 36.29], [4.55, 7.76, 36.29], [3.91, 4.95, 35.34], [1.1, 5.85, 35.34], [2.99, 6.62, 34.27], [0.19, 4.18, 34.26], [4.91, 5.87, 33.18], [2.07, 5.0, 33.15], [1.44, 7.78, 32.26], [4.41, 3.21, 32.27], [5.4, 6.76, 31.4], [2.67, 4.02, 31.43], [3.66, 5.82, 30.64], [1.06, 5.3, 30.56], [0.36, 7.58, 29.53], [2.95, 3.51, 29.46], [2.23, 6.38, 29.05], [2.71, 14.94, 50.98], [4.6, 14.0, 50.55], [1.91, 2.36, 50.46], [1.24, 15.7, 49.42], [3.8, 0.23, 49.51], [5.11, 14.69, 48.7], [2.26, 1.45, 48.66], [3.46, 13.69, 47.77], [0.57, 2.38, 47.81], [5.56, 15.64, 46.93], [2.74, 0.52, 46.87], [4.64, 1.27, 45.82], [1.85, 14.87, 45.8], [0.92, 0.5, 44.73], [3.73, 15.66, 44.72], [3.09, 2.42, 43.78], [0.27, 13.73, 43.78], [1.42, 1.39, 42.92], [4.24, 14.76, 42.92], [5.38, 0.36, 42.06], [2.56, 15.78, 42.07], [1.92, 2.28, 41.12], [4.74, 13.87, 41.12], [1.0, 14.64, 40.04], [3.84, 1.5, 40.03], [2.91, 13.87, 38.95], [0.08, 2.29, 38.95], [5.08, 15.79, 38.01], [2.26, 0.36, 38.0], [3.41, 14.76, 37.15], [0.59, 1.39, 37.15], [1.74, 13.73, 36.29], [4.55, 2.41, 36.29], [3.91, 15.65, 35.34], [1.1, 0.5, 35.34], [2.99, 1.27, 34.27], [0.19, 14.87, 34.26], [4.84, 0.48, 32.99], [2.05, 15.61, 33.12], [1.53, 2.46, 32.35], [4.52, 13.81, 32.51], [5.49, 1.59, 31.34], [2.93, 15.0, 31.32], [3.66, 0.98, 30.43], [1.07, 0.11, 30.38], [0.42, 2.62, 29.66], [2.97, 14.28, 28.11], [2.15, 1.56, 28.99], [2.71, 9.6, 50.98], [4.6, 8.66, 50.55], [1.91, 13.05, 50.46], [1.24, 10.35, 49.42], [3.8, 10.92, 49.51], [5.11, 9.34, 48.7], [2.26, 12.14, 48.66], [3.46, 8.34, 47.77], [0.57, 13.08, 47.81], [5.56, 10.3, 46.93], [2.74, 11.22, 46.87], [4.64, 11.97, 45.82], [1.85, 9.52, 45.8], [0.92, 11.19, 44.73], [3.73, 10.31, 44.72], [3.09, 13.12, 43.78], [0.27, 8.38, 43.78], [1.42, 12.08, 42.92], [4.24, 9.41, 42.92], [5.38, 11.05, 42.06], [2.56, 10.43, 42.07], [1.92, 12.97, 41.12], [4.74, 8.52, 41.12], [1.0, 9.3, 40.04], [3.84, 12.2, 40.03], [2.91, 8.52, 38.95], [0.08, 12.98, 38.95], [5.08, 10.44, 38.01], [2.26, 11.06, 38.0], [3.41, 9.41, 37.15], [0.59, 12.08, 37.15], [1.74, 8.38, 36.29], [4.55, 13.1, 36.29], [3.91, 10.3, 35.34], [1.1, 11.2, 35.34], [2.99, 11.97, 34.27], [0.19, 9.52, 34.26], [4.85, 11.14, 33.18], [1.96, 10.46, 32.96], [1.96, 12.94, 30.95], [4.31, 8.42, 32.17], [5.37, 12.17, 31.41], [2.57, 9.28, 31.32], [3.86, 10.67, 30.38], [1.11, 10.27, 30.1], [0.21, 12.38, 28.63], [3.14, 8.26, 29.53], [2.24, 12.02, 29.08]], "relaxed_positions_A": [[4.18, 1.66, 6.62], [5.26, 3.82, 7.28], [5.23, 7.75, 7.35], [3.95, 5.89, 6.78], [1.4, 7.71, 8.84], [2.82, 1.78, 8.8], [2.81, 5.79, 8.87], [1.41, 3.87, 9.02], [4.22, 5.73, 10.82], [5.62, 7.84, 10.95], [5.62, 3.8, 10.94], [4.18, 1.89, 10.97], [1.41, 3.74, 12.84], [2.82, 5.83, 12.92], [2.82, 1.82, 12.92], [1.41, 7.92, 13.01], [4.23, 1.76, 14.84], [0.0, 3.85, 14.93], [0.0, 7.86, 14.93], [4.23, 5.95, 15.01], [1.41, 7.8, 16.85], [2.82, 1.87, 16.93], [2.82, 5.89, 16.93], [1.41, 3.97, 17.02], [4.23, 5.83, 18.85], [0.0, 7.92, 18.94], [0.0, 3.91, 18.94], [4.23, 1.99, 19.02], [1.41, 3.85, 20.86], [2.82, 5.94, 20.94], [2.82, 1.93, 20.94], [1.41, 0.01, 21.03], [4.28, 1.89, 22.82], [0.11, 3.96, 22.98], [5.6, 8.01, 22.93], [4.32, 6.05, 22.9], [1.11, 7.61, 25.04], [3.01, 1.93, 24.99], [3.05, 6.15, 24.84], [1.8, 4.12, 24.95], [5.07, 6.64, 26.36], [5.42, 0.19, 26.68], [5.59, 4.36, 26.29], [4.44, 2.48, 27.06], [4.18, 9.68, 6.62], [5.26, 11.84, 7.28], [5.23, 15.77, 7.35], [3.95, 13.91, 6.78], [1.4, 15.73, 8.84], [2.82, 9.8, 8.8], [2.81, 13.81, 8.87], [1.41, 11.9, 9.02], [4.22, 13.75, 10.82], [5.62, 15.86, 10.95], [5.62, 11.82, 10.94], [4.18, 9.91, 10.97], [1.41, 11.76, 12.84], [2.82, 13.86, 12.92], [2.82, 9.84, 12.92], [1.41, 15.95, 13.01], [4.23, 9.78, 14.84], [0.0, 11.88, 14.93], [0.0, 15.89, 14.93], [4.23, 13.97, 15.01], [1.41, 15.83, 16.85], [2.82, 9.9, 16.93], [2.82, 13.91, 16.93], [1.41, 11.99, 17.02], [4.23, 13.85, 18.85], [5.64, 15.94, 18.94], [0.0, 11.93, 18.94], [4.23, 10.01, 19.02], [1.41, 11.87, 20.86], [2.82, 13.96, 20.94], [2.82, 9.95, 20.94], [1.41, 8.03, 21.03], [4.03, 9.83, 23.02], [5.6, 11.87, 23.01], [5.62, 16.01, 22.9], [4.26, 14.06, 23.03], [1.42, 16.0, 24.81], [2.55, 9.88, 25.34], [2.75, 14.06, 24.86], [1.36, 12.17, 25.15], [3.92, 14.2, 26.91], [5.01, 9.41, 29.03], [5.29, 12.25, 26.89], [4.72, 10.0, 26.64], [2.76, 4.26, 50.94], [4.64, 3.32, 50.51], [1.96, 7.72, 50.42], [1.29, 5.01, 49.38], [3.85, 5.59, 49.47], [5.16, 4.0, 48.66], [2.3, 6.81, 48.62], [3.5, 3.0, 47.73], [0.62, 7.74, 47.77], [5.61, 4.96, 46.89], [2.79, 5.88, 46.83], [4.69, 6.63, 45.78], [1.9, 4.19, 45.76], [0.97, 5.85, 44.69], [3.77, 4.97, 44.69], [3.14, 7.78, 43.74], [0.32, 3.04, 43.74], [1.47, 6.75, 42.88], [4.29, 4.07, 42.88], [5.43, 5.71, 42.02], [2.61, 5.09, 42.03], [1.97, 7.64, 41.08], [4.79, 3.18, 41.08], [1.05, 3.96, 40.0], [3.89, 6.86, 39.99], [2.95, 3.18, 38.91], [0.13, 7.64, 38.91], [5.13, 5.1, 37.97], [2.31, 5.72, 37.96], [3.46, 4.07, 37.11], [0.64, 6.75, 37.11], [1.79, 3.04, 36.25], [4.6, 7.77, 36.26], [3.96, 4.96, 35.31], [1.14, 5.86, 35.3], [3.03, 6.63, 34.23], [0.24, 4.19, 34.22], [4.96, 5.88, 33.16], [2.13, 4.99, 33.13], [1.42, 7.8, 32.26], [4.42, 3.21, 32.28], [5.4, 6.78, 31.38], [2.69, 4.0, 31.41], [3.68, 5.81, 30.63], [1.09, 5.33, 30.57], [0.35, 7.59, 29.53], [2.98, 3.53, 29.45], [2.24, 6.37, 29.04], [2.76, 14.95, 50.94], [4.64, 14.01, 50.51], [1.96, 2.37, 50.42], [1.29, 15.71, 49.38], [3.85, 0.24, 49.47], [5.16, 14.7, 48.66], [2.3, 1.46, 48.62], [3.5, 13.7, 47.73], [0.62, 2.39, 47.77], [5.61, 15.65, 46.89], [2.79, 0.53, 46.83], [4.69, 1.28, 45.78], [1.9, 14.88, 45.76], [0.97, 0.51, 44.69], [3.77, 15.67, 44.69], [3.14, 2.43, 43.74], [0.32, 13.74, 43.74], [1.47, 1.4, 42.88], [4.29, 14.77, 42.88], [5.43, 0.37, 42.02], [2.61, 15.79, 42.03], [1.97, 2.29, 41.08], [4.79, 13.88, 41.08], [1.05, 14.65, 40.0], [3.89, 1.51, 39.99], [2.95, 13.88, 38.91], [0.13, 2.3, 38.91], [5.13, 15.8, 37.97], [2.31, 0.37, 37.96], [3.46, 14.77, 37.11], [0.64, 1.4, 37.11], [1.79, 13.74, 36.25], [4.6, 2.42, 36.26], [3.96, 15.66, 35.31], [1.14, 0.51, 35.3], [3.03, 1.28, 34.23], [0.24, 14.88, 34.22], [4.9, 0.51, 33.01], [2.1, 15.62, 33.1], [1.52, 2.49, 32.37], [4.49, 13.81, 32.56], [5.5, 1.6, 31.33], [2.95, 14.98, 31.29], [3.64, 1.03, 30.48], [1.05, 0.11, 30.4], [0.47, 2.65, 29.69], [2.93, 14.24, 28.13], [2.17, 1.56, 28.98], [2.76, 9.61, 50.94], [4.64, 8.67, 50.51], [1.96, 13.06, 50.42], [1.29, 10.36, 49.38], [3.85, 10.93, 49.47], [5.16, 9.35, 48.66], [2.3, 12.15, 48.62], [3.5, 8.35, 47.73], [0.62, 13.09, 47.77], [5.61, 10.31, 46.89], [2.79, 11.23, 46.83], [4.69, 11.98, 45.78], [1.9, 9.53, 45.76], [0.97, 11.2, 44.69], [3.77, 10.32, 44.69], [3.14, 13.13, 43.74], [0.32, 8.39, 43.74], [1.47, 12.09, 42.88], [4.29, 9.42, 42.88], [5.43, 11.06, 42.02], [2.61, 10.44, 42.03], [1.97, 12.98, 41.08], [4.79, 8.53, 41.08], [1.05, 9.31, 40.0], [3.89, 12.21, 39.99], [2.95, 8.53, 38.91], [0.13, 12.99, 38.91], [5.13, 10.45, 37.97], [2.31, 11.07, 37.96], [3.46, 9.42, 37.11], [0.64, 12.09, 37.11], [1.79, 8.39, 36.25], [4.6, 13.11, 36.26], [3.96, 10.31, 35.31], [1.14, 11.21, 35.3], [3.03, 11.98, 34.23], [0.24, 9.53, 34.22], [4.92, 11.16, 33.15], [2.04, 10.41, 32.99], [1.96, 12.91, 30.99], [4.27, 8.38, 32.19], [5.34, 12.22, 31.35], [2.56, 9.28, 31.31], [3.86, 10.65, 30.4], [1.09, 10.28, 30.14], [0.21, 12.41, 28.63], [3.13, 8.25, 29.53], [2.23, 12.03, 29.08]], "largest_force_eV_per_A": 0.054}, "notes_on_the_results": {"warnings": ["BiO₂'s bare levels, and so the dipole, are those of its partly filled plane, and may be far from a real surface's. So may the line-up, where the crystals hardly bond.", "The joined cell has rearranged, moving an atom of In in InGaP₂ by 2.6 Å and an atom of O in BiO₂ by 1.5 Å, and another search could end elsewhere.", "The crystals have begun to react or mix, and the values include that. These atoms have lost at least half of their shortest bonds to their own crystal, and are bonded to the other: 1 In of InGaP₂ (from P to O), 1 O of BiO₂ (from Bi to P) and 1 O of BiO₂ (from Bi to Ga)."]}, "run_times": ["structure search with the learned potential PET-MAD and D3 (232 atoms): 1,004 s on 16 vCPUs (AMD EPYC).", "r²SCAN+rVV10 potentials and edges of a bulk crystal in our DFT code, 2 runs (4 to 12 atoms): 5 to 20 s each on 16 vCPUs (AMD EPYC).", "HSE06 band edges of a bulk crystal in our DFT code, 2 runs (4 to 12 atoms): 8 to 13 s each on 16 vCPUs (AMD EPYC).", "r²SCAN+rVV10 relaxation of a slab in our DFT code (232 atoms): 680 s on 60 vCPUs (AMD EPYC).", "r²SCAN+rVV10 single point of a slab in our DFT code (232 atoms): 194 s on 60 vCPUs (AMD EPYC).", "r²SCAN+rVV10 relaxation of a slab in our DFT code, 2 runs (88 to 144 atoms): 96 to 173 s each on 16 vCPUs (AMD EPYC).", "r²SCAN+rVV10 single point of a slab in our DFT code, 2 runs (88 to 144 atoms): 95 to 108 s each on 16 vCPUs (AMD EPYC, Intel Xeon)."]}